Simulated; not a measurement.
{"material": "R-3m Ba₃As₂O₈(0001) on P-3m1 Pd₃P₂S₈(0001)", "family": "junctions of semiconductors and insulators", "design": {"substrate": "Pd3P2S8", "film": "Ba3As2O8", "fit": 1}, "method": "One abrupt interface between two stoichiometric slabs in vacuum, at 0 K, with the film strained to the substrate. Indices are on the axes of each space group's standard setting. Each crystal was relaxed beforehand in r²SCAN+rVV10 in VASP. The learned potential PET-MAD ranked its faces and endings, and with D3 chose the arrangement, and but for magnetic metals and some other magnets set the film's thinning and inner displacements and each slab's far face, which DFT holds as they are. r²SCAN+rVV10 in our DFT code (PAW, 480 eV, dipole correction) relaxed up to 6 Å on each side of the interface, and the same atoms of each slab alone, for up to three pairs of endings. The values are those of the pair with the highest work of separation less the cost of its two cuts, which is the potential's less what the bare slabs gain in DFT. Band edges are those of the unstrained bulk crystals in HSE06, plus any spin–orbit shift from r²SCAN in VASP, lined up by the atoms' potentials in each slab's middle, and followed to the interface along any field there.", "check_against_measurements": {"summary": "The valence offsets were compared with published measurements on 103 pairs, whatever face was measured, and the conduction offsets on 40, many of them derived from measured gaps. They were 0.91 and 0.93 eV off (root mean square). Half of the valence offsets were within 0.38 eV, but 19 missed by over 1 eV, and the worst by 3.9 eV. Sorted afterwards, those with a face that is said to be made neutral by a partly filled plane, or with a warning of a field, did no better than predicting no change, and those with a gap of over 6 eV were about 1.2 eV off. The work and the dipole are unchecked. About a fifth of the library was added after this comparison: most of its magnets, ordered alloys and semimetals, every crystal of over 24 atoms, and those with Pr, Nd or a noble gas.", "properties": {"valence offset": {"bar": "missed, with a mean error in a change of 0.92 eV, against a bar of 0.35 and 1.76 for predicting no change", "least_change_taken_as_resolved": "0.95 eV"}, "conduction offset": {"bar": "missed, with a mean error in a change of 0.70 eV, against a bar of 0.35 and 1.42 for predicting no change", "least_change_taken_as_resolved": "0.95 eV"}}}, "known_limit": "Our DFT code often warns that a k-mesh, which is shifted off Γ, lacks the crystal's symmetry. For 107 bulk crystals with that warning, the HSE06 gaps were within 0.1 eV of VASP's. Its effect on the slabs is untested.", "warnings": ["Nothing tests how far the two crystals would react in time, or whether this interface could be grown. Other faces, endings or oxygen contents can give very different values."], "substrate": {"formula": "Pd3P2S8", "space_group": "P-3m1", "lattice_lengths_A": [6.863, 6.863, 7.261], "face": "(0001)", "cells_in_the_ending": 1, "outer_planes_before_relaxing": "S, P at 1.9 Å, S₃ at 3.0 Å", "on_the_relaxed_bare_face": "each element's outermost atom lies at a depth of 0.0 Å for S, 1.9 Å for P and 4.3 Å for Pd", "hse06_gap_eV": 2.52, "r2scan_rvv10_gap_without_spin_orbit_coupling_eV": 1.69, "spin_orbit_coupling_included": true, "bare_ionisation_energy_eV": 7.01, "bare_electron_affinity_eV": 4.49}, "film": {"formula": "Ba3As2O8", "space_group": "R-3m", "lattice_lengths_A": [5.752, 5.752, 21.204], "face": "(0001)", "cells_in_the_ending": 1, "outer_planes_before_relaxing": "Ba, O₃ at 0.6 Å, As at 1.1 Å, BaO₂ at 2.7 Å", "on_the_relaxed_bare_face": "each element's outermost atom lies at a depth of 0.0 Å for Ba, 0.4 Å for O and 1.0 Å for As", "note": "The lattice lengths are the unstrained crystal's, and the bare levels the strained film's.", "hse06_gap_eV": 6.27, "r2scan_rvv10_gap_without_spin_orbit_coupling_eV": 5.1, "spin_orbit_coupling_included": true, "bare_ionisation_energy_eV": 5.81, "bare_electron_affinity_eV": -0.46}, "fit": "4 cells of Ba₃As₂O₈(0001) on 3 of Pd₃P₂S₈(0001), with [11-20] along [1-100], in 122.4 Å² and 273 atoms; the film is strained by +3.3% and +3.3% in the plane and −1.8% along its normal", "values": {"valence_offset_eV": 0.75, "conduction_offset_eV": 4.49, "work_of_separation_J_per_m2": 0.15, "shortest_distance_across_A": 2.88, "interface_dipole_eV": -0.45, "alignment": "staggered (type II), with the lower conduction edge in Pd₃P₂S₈ and the higher valence edge in Ba₃As₂O₈"}, "standard_errors": {}, "definitions": {"valence_offset_eV": "The film's valence edge less the substrate's.", "conduction_offset_eV": "The film's conduction edge less the substrate's.", "work_of_separation_J_per_m2": "The energy to part the interface into two relaxed slabs, with the film still strained.", "shortest_distance_across_A": "The shortest distance between an atom of the substrate and one of the film.", "interface_dipole_eV": "How far joining raises the film's levels against the substrate's, from where a common vacuum level puts them."}, "search": ["the learned potential PET-MAD, with D3's dispersion, relaxed 32 placings, and has a work of separation of 0.22 J/m² for this one", "Pd₃P₂S₈ ends, before relaxing and in one cell of its face, in S, P at 1.9 Å, S₃ at 3.0 Å", "Ba₃As₂O₈ ends, before relaxing and in one cell of its face, in Ba, O₃ at 0.6 Å, As at 1.1 Å, BaO₂ at 2.7 Å"], "other_endings": [], "bonding": "shortest distance across 2.88 Å (O–S, the film's atom first); contacts within 1.17 times their covalent radii and 0.7 Å of both atoms' shortest: Ba–S 2.5 per nm² at 3.39–3.41 Å", "structure": {"cell_A": [[0.0, 11.887, 0.0], [-10.295, -5.944, 0.0], [0.0, 0.0, 57.6]], "symbols": "S P S S S Pd Pd Pd S S S P S S P S S S Pd Pd Pd S S S P S S P S S S Pd Pd Pd S S S P S S P S S S Pd Pd Pd S S S P S S P S S S Pd Pd Pd S S S P S S P S S S Pd Pd Pd S S S P S S P S S S Pd Pd Pd S S S P S S P S S S Pd Pd Pd S S S P S S P S S S Pd Pd Pd S S S P S Ba O O O As O Ba O As O O O Ba Ba O O O As O Ba O As O O O Ba Ba O O O As O Ba O As O O O Ba Ba O O O As O Ba O As O O O Ba Ba O O O As O Ba O As O O O Ba Ba O O O As O Ba O As O O O Ba Ba O O O As O Ba O As O O O Ba Ba O O O As O Ba O As O O O Ba Ba O O O As O Ba O As O O O Ba Ba O O O As O Ba O As O O O Ba Ba O O O As O Ba O As O O O Ba Ba O O O As O Ba O As O O O Ba", "substrate_atoms": 117, "positions_from_the_learned_potential_A": [[-3.44, 1.98, 6.58], [-3.43, 1.99, 8.48], [-3.43, 3.82, 9.54], [-5.02, 1.07, 9.54], [-1.85, 1.07, 9.55], [-1.71, 2.98, 10.9], [-5.15, 2.98, 10.9], [-6.87, 5.94, 10.9], [-6.86, 2.13, 12.25], [-5.28, 4.88, 12.25], [-8.45, 4.88, 12.26], [-6.86, 3.96, 13.31], [-3.43, 1.98, 13.84], [-6.86, 3.96, 15.22], [-3.43, 1.98, 15.74], [-3.43, 3.81, 16.8], [-5.02, 1.07, 16.8], [-1.85, 1.07, 16.8], [-1.72, 2.97, 18.16], [-5.15, 2.97, 18.16], [-6.86, 5.94, 18.16], [-6.86, 2.13, 19.52], [-5.28, 4.88, 19.52], [-8.45, 4.88, 19.52], [-6.86, 3.96, 20.58], [-3.43, 1.98, 21.1], [-6.86, 3.96, 22.48], [-3.43, 1.98, 23.0], [-3.43, 3.81, 24.05], [-5.01, 1.04, 24.08], [-1.86, 1.04, 24.09], [-1.74, 2.96, 25.41], [-5.13, 2.96, 25.4], [-6.86, 5.96, 25.41], [-6.83, 2.14, 26.8], [-5.22, 4.9, 26.7], [-8.41, 4.88, 26.82], [-6.76, 4.0, 27.81], [-6.51, 4.12, 29.71], [-6.87, 7.92, 6.58], [-6.86, -3.96, 8.48], [-6.86, -2.13, 9.54], [-8.45, -4.87, 9.54], [-5.28, 7.01, 9.55], [-5.15, -2.97, 10.9], [-8.58, -2.97, 10.9], [-0.0, 5.94, 10.9], [-10.29, -3.81, 12.25], [-8.71, -1.06, 12.25], [-1.59, 4.88, 12.26], [-10.29, -1.98, 13.31], [-6.86, -3.96, 13.84], [-10.29, -1.98, 15.22], [-6.86, -3.96, 15.74], [-6.86, -2.13, 16.8], [-8.45, 7.01, 16.8], [-5.28, 7.01, 16.8], [-5.15, -2.97, 18.16], [-8.58, -2.97, 18.16], [-0.0, 5.94, 18.16], [-0.0, 2.13, 19.52], [-8.71, -1.07, 19.52], [-1.59, 4.88, 19.52], [-10.29, -1.98, 20.58], [-6.86, -3.96, 21.1], [-10.29, -1.98, 22.48], [-6.86, -3.96, 23.0], [-6.88, -2.13, 24.08], [-8.46, -4.86, 24.08], [-5.28, 7.01, 24.05], [-5.16, 8.9, 25.41], [-8.6, -2.96, 25.45], [-0.01, 5.96, 25.41], [-0.03, 2.15, 26.81], [-8.74, -1.05, 26.81], [-1.64, 4.91, 26.71], [-0.1, 4.02, 27.81], [-0.31, 4.15, 29.72], [-0.0, 7.92, 6.58], [-10.29, 1.99, 8.48], [-10.29, 3.82, 9.54], [-1.59, 7.01, 9.54], [-8.71, 1.07, 9.55], [-8.58, 2.98, 10.9], [-1.72, 8.92, 10.9], [-3.43, 0.0, 10.9], [-3.43, 8.07, 12.25], [-1.85, -1.06, 12.25], [-5.02, -1.06, 12.26], [-3.43, 9.91, 13.31], [-0.0, 7.92, 13.84], [-3.43, 9.91, 15.22], [-0.0, 7.92, 15.74], [-0.0, 9.76, 16.8], [-1.59, 7.01, 16.8], [-8.71, 1.07, 16.8], [-8.58, 2.97, 18.16], [-1.72, 8.92, 18.16], [-3.43, 0.0, 18.16], [-3.43, 8.07, 19.52], [-1.85, -1.07, 19.52], [-5.02, -1.07, 19.52], [-3.43, 9.91, 20.58], [-0.0, 7.92, 21.1], [-3.43, 9.91, 22.48], [-0.0, 7.92, 23.0], [-10.27, 3.81, 24.08], [-1.59, 7.01, 24.05], [-8.7, 1.08, 24.08], [-8.56, 2.97, 25.45], [-1.7, 8.9, 25.41], [-3.43, -0.02, 25.45], [-3.43, 8.0, 26.7], [-1.86, 10.78, 26.82], [-5.01, -1.11, 26.82], [-3.43, 9.78, 27.81], [-3.44, 9.5, 29.71], [-10.23, 5.89, 51.02], [-5.2, 6.1, 50.57], [-7.76, 7.16, 50.58], [-7.4, 4.41, 50.6], [-6.79, 5.88, 50.01], [-10.23, 5.88, 48.61], [-8.5, -3.02, 48.57], [-6.81, 5.87, 48.32], [-10.22, 5.89, 46.92], [-6.69, -3.13, 46.39], [-9.33, -1.41, 46.4], [-9.5, -4.55, 46.4], [-6.79, 5.89, 45.82], [-8.51, -3.03, 44.23], [-8.61, 5.99, 43.65], [-5.97, 4.26, 43.65], [-5.8, 7.41, 43.65], [-10.22, 5.89, 43.09], [-8.51, -3.03, 41.7], [-6.79, 5.89, 41.55], [-5.08, 8.86, 41.4], [-8.51, -3.03, 40.01], [-10.12, -3.13, 39.45], [-7.61, -4.38, 39.45], [-7.78, -1.58, 39.45], [-10.22, 5.89, 38.87], [-6.79, 5.89, 37.29], [-6.91, -3.01, 36.74], [-9.35, -1.64, 36.74], [-9.31, -4.44, 36.73], [-8.52, -3.03, 36.19], [-6.77, 5.91, 34.82], [-10.24, 5.87, 34.52], [-8.51, -3.01, 34.51], [-6.8, 5.89, 33.12], [-8.38, 5.58, 32.58], [-5.75, 4.66, 32.58], [-6.27, 7.39, 32.53], [-8.51, -2.97, 32.05], [-10.23, -0.06, 51.02], [-5.2, 0.16, 50.57], [-7.76, 1.21, 50.58], [-7.4, -1.54, 50.6], [-6.79, -0.06, 50.01], [-10.23, -0.06, 48.61], [-8.5, 2.92, 48.57], [-6.81, -0.07, 48.32], [-10.22, -0.06, 46.92], [-6.69, 2.82, 46.39], [-9.33, 4.54, 46.4], [-9.5, 1.39, 46.4], [-6.79, -0.06, 45.82], [-8.51, 2.92, 44.23], [-8.61, 0.04, 43.65], [-5.97, -1.68, 43.65], [-5.8, 1.46, 43.65], [-10.22, -0.06, 43.09], [-8.51, 2.91, 41.7], [-6.79, -0.06, 41.55], [-5.08, 2.92, 41.4], [-8.51, 2.91, 40.01], [-10.12, 2.82, 39.45], [-7.61, 1.56, 39.45], [-7.78, 4.37, 39.45], [-10.22, -0.06, 38.87], [-6.79, -0.05, 37.29], [-6.88, 2.95, 36.73], [-9.32, 4.31, 36.73], [-9.28, 1.51, 36.77], [-8.5, 2.91, 36.19], [-6.82, -0.08, 34.82], [-10.19, -0.0, 34.55], [-8.52, 2.87, 34.51], [-6.78, -0.04, 33.13], [-8.37, -0.21, 32.54], [-5.83, -1.32, 32.56], [-6.14, 1.43, 32.59], [-8.53, 2.87, 32.05], [-5.08, 8.86, 51.02], [-0.05, 9.07, 50.57], [-2.62, 10.13, 50.58], [-2.25, 7.38, 50.6], [-1.64, 8.86, 50.01], [-5.08, 8.85, 48.61], [-3.35, -0.05, 48.57], [-1.66, 8.85, 48.32], [-5.08, 8.86, 46.92], [-1.54, -0.16, 46.39], [-4.18, 1.56, 46.4], [-4.35, -1.58, 46.4], [-1.65, 8.86, 45.82], [-3.36, -0.05, 44.23], [-3.46, 8.96, 43.65], [-0.82, 7.24, 43.65], [-0.65, 10.38, 43.65], [-5.08, 8.86, 43.09], [-3.36, -0.06, 41.7], [-1.64, 8.86, 41.55], [-10.22, 5.89, 41.4], [-3.36, -0.06, 40.01], [-4.98, -0.16, 39.45], [-2.46, -1.41, 39.45], [-2.64, 1.39, 39.45], [-5.08, 8.86, 38.87], [-1.65, 8.86, 37.29], [-1.75, -0.05, 36.74], [-4.19, 1.33, 36.74], [-4.16, -1.47, 36.73], [-3.37, -0.06, 36.19], [-1.61, 8.84, 34.82], [-5.12, 8.85, 34.53], [-3.37, -0.06, 34.5], [-1.67, 8.85, 33.12], [-3.26, 8.59, 32.61], [-0.69, 7.59, 32.53], [-1.1, 10.34, 32.55], [-3.38, -0.01, 32.05], [-5.08, 2.91, 51.02], [-0.05, 3.13, 50.57], [-2.62, 4.18, 50.58], [-2.25, 1.44, 50.6], [-1.64, 2.91, 50.01], [-5.08, 2.91, 48.61], [-3.35, 5.89, 48.57], [-1.66, 2.9, 48.32], [-5.08, 2.91, 46.92], [-1.54, 5.79, 46.39], [-4.18, 7.51, 46.4], [-4.35, 4.37, 46.4], [-1.65, 2.91, 45.82], [-3.36, 5.89, 44.23], [-3.46, 3.01, 43.65], [-0.82, 1.29, 43.65], [-0.65, 4.44, 43.65], [-5.08, 2.92, 43.09], [-3.36, 5.89, 41.7], [-1.64, 2.92, 41.55], [-10.22, -0.06, 41.4], [-3.36, 5.89, 40.01], [-4.98, 5.79, 39.45], [-2.46, 4.54, 39.45], [-2.64, 7.34, 39.45], [-5.08, 2.91, 38.87], [-1.65, 2.92, 37.29], [-1.74, 5.92, 36.73], [-4.18, 7.28, 36.72], [-4.14, 4.48, 36.74], [-3.35, 5.89, 36.18], [-1.69, 2.85, 34.83], [-5.04, 2.95, 34.54], [-3.35, 5.86, 34.49], [-1.63, 2.91, 33.13], [-3.21, 2.76, 32.52], [-0.66, 1.65, 32.56], [-0.98, 4.4, 32.63], [-3.32, 5.86, 32.02]], "relaxed_positions_A": [[-3.44, 1.98, 6.58], [-3.43, 1.99, 8.48], [-3.43, 3.82, 9.54], [-5.02, 1.07, 9.54], [-1.85, 1.07, 9.55], [-1.71, 2.98, 10.9], [-5.15, 2.98, 10.9], [-6.87, 5.94, 10.9], [-6.86, 2.13, 12.25], [-5.28, 4.88, 12.25], [-8.45, 4.88, 12.26], [-6.86, 3.96, 13.31], [-3.43, 1.98, 13.84], [-6.86, 3.96, 15.22], [-3.43, 1.98, 15.74], [-3.43, 3.81, 16.8], [-5.02, 1.07, 16.8], [-1.85, 1.07, 16.8], [-1.72, 2.97, 18.16], [-5.15, 2.97, 18.16], [-6.86, 5.94, 18.16], [-6.86, 2.13, 19.52], [-5.28, 4.88, 19.52], [-8.45, 4.88, 19.52], [-6.86, 3.96, 20.58], [-3.43, 1.98, 21.1], [-6.86, 3.96, 22.48], [-3.43, 1.98, 23.0], [-3.43, 3.82, 24.04], [-5.01, 1.04, 24.08], [-1.85, 1.05, 24.08], [-1.73, 2.97, 25.41], [-5.13, 2.97, 25.41], [-6.86, 5.95, 25.41], [-6.83, 2.15, 26.82], [-5.23, 4.9, 26.71], [-8.4, 4.89, 26.82], [-6.76, 4.01, 27.86], [-6.52, 4.14, 29.75], [-6.87, 7.92, 6.58], [-6.86, -3.96, 8.48], [-6.86, -2.13, 9.54], [-8.45, -4.87, 9.54], [-5.28, 7.01, 9.55], [-5.15, -2.97, 10.9], [-8.58, -2.97, 10.9], [-0.0, 5.94, 10.9], [-10.29, -3.81, 12.25], [-8.71, -1.06, 12.25], [-1.59, 4.88, 12.26], [-10.29, -1.98, 13.31], [-6.86, -3.96, 13.84], [-10.29, -1.98, 15.22], [-6.86, -3.96, 15.74], [-6.86, -2.13, 16.8], [-8.45, 7.01, 16.8], [-5.28, 7.01, 16.8], [-5.15, -2.97, 18.16], [-8.58, -2.97, 18.16], [0.0, 5.94, 18.16], [0.0, 2.13, 19.52], [-8.71, -1.07, 19.52], [-1.59, 4.88, 19.52], [-10.29, -1.98, 20.58], [-6.86, -3.96, 21.1], [-10.29, -1.98, 22.48], [-6.86, -3.96, 23.0], [-6.89, -2.13, 24.08], [-8.46, -4.86, 24.08], [-5.28, 7.01, 24.04], [-5.15, 8.9, 25.41], [-8.6, -2.96, 25.45], [-0.01, 5.95, 25.41], [-0.03, 2.16, 26.82], [-8.74, -1.05, 26.81], [-1.63, 4.9, 26.72], [-0.09, 4.02, 27.86], [-0.3, 4.15, 29.76], [-0.0, 7.92, 6.58], [-10.29, 1.99, 8.48], [-10.29, 3.82, 9.54], [-1.59, 7.01, 9.54], [-8.71, 1.07, 9.55], [-8.58, 2.98, 10.9], [-1.72, 8.92, 10.9], [-3.43, 0.0, 10.9], [-3.43, 8.07, 12.25], [-1.85, -1.06, 12.25], [-5.02, -1.06, 12.26], [-3.43, 9.91, 13.31], [0.0, 7.92, 13.84], [-3.43, 9.91, 15.22], [0.0, 7.92, 15.74], [0.0, 9.76, 16.8], [-1.59, 7.01, 16.8], [-8.71, 1.07, 16.8], [-8.58, 2.97, 18.16], [-1.72, 8.92, 18.16], [-3.43, 0.0, 18.16], [-3.43, 8.07, 19.52], [-1.85, -1.07, 19.52], [-5.02, -1.07, 19.52], [-3.43, 9.91, 20.58], [0.0, 7.92, 21.1], [-3.43, 9.91, 22.48], [0.0, 7.92, 23.0], [-10.27, 3.81, 24.08], [-1.59, 7.01, 24.04], [-8.7, 1.08, 24.08], [-8.55, 2.98, 25.45], [-1.71, 8.9, 25.41], [-3.43, -0.03, 25.45], [-3.43, 8.02, 26.71], [-1.86, 10.78, 26.83], [-5.01, -1.11, 26.82], [-3.44, 9.78, 27.87], [-3.45, 9.51, 29.76], [-10.23, 5.89, 51.03], [-5.2, 6.1, 50.59], [-7.77, 7.16, 50.6], [-7.4, 4.41, 50.61], [-6.79, 5.89, 50.03], [-10.23, 5.88, 48.63], [-8.5, -3.02, 48.58], [-6.81, 5.88, 48.33], [-10.22, 5.89, 46.94], [-6.69, -3.13, 46.41], [-9.33, -1.41, 46.41], [-9.5, -4.55, 46.41], [-6.79, 5.89, 45.83], [-8.51, -3.02, 44.25], [-8.61, 5.99, 43.67], [-5.97, 4.26, 43.67], [-5.8, 7.41, 43.67], [-10.22, 5.89, 43.11], [-8.51, -3.03, 41.72], [-6.79, 5.89, 41.57], [-5.08, 8.86, 41.42], [-8.51, -3.03, 40.02], [-10.12, -3.13, 39.46], [-7.61, -4.38, 39.47], [-7.79, -1.58, 39.47], [-10.23, 5.89, 38.89], [-6.8, 5.89, 37.3], [-6.9, -3.01, 36.73], [-9.35, -1.65, 36.73], [-9.3, -4.45, 36.72], [-8.51, -3.03, 36.2], [-6.75, 5.83, 34.79], [-10.25, 5.88, 34.55], [-8.51, -3.03, 34.51], [-6.79, 5.86, 33.1], [-8.37, 5.61, 32.55], [-5.78, 4.63, 32.5], [-6.21, 7.35, 32.53], [-8.43, -3.01, 32.1], [-10.23, -0.06, 51.03], [-5.2, 0.16, 50.59], [-7.77, 1.21, 50.6], [-7.4, -1.54, 50.61], [-6.79, -0.06, 50.03], [-10.23, -0.06, 48.63], [-8.5, 2.92, 48.58], [-6.81, -0.07, 48.33], [-10.22, -0.06, 46.94], [-6.69, 2.82, 46.41], [-9.33, 4.54, 46.41], [-9.5, 1.4, 46.41], [-6.79, -0.06, 45.83], [-8.51, 2.92, 44.25], [-8.61, 0.04, 43.67], [-5.97, -1.68, 43.67], [-5.8, 1.47, 43.67], [-10.22, -0.05, 43.11], [-8.51, 2.92, 41.72], [-6.79, -0.05, 41.57], [-5.08, 2.92, 41.42], [-8.51, 2.92, 40.02], [-10.12, 2.82, 39.46], [-7.61, 1.57, 39.47], [-7.79, 4.37, 39.47], [-10.23, -0.06, 38.89], [-6.8, -0.05, 37.3], [-6.89, 2.95, 36.72], [-9.34, 4.3, 36.72], [-9.29, 1.5, 36.76], [-8.51, 2.91, 36.2], [-6.83, -0.09, 34.8], [-10.19, -0.03, 34.58], [-8.54, 2.87, 34.51], [-6.79, -0.04, 33.11], [-8.38, -0.17, 32.51], [-5.87, -1.35, 32.52], [-6.1, 1.41, 32.57], [-8.59, 2.83, 32.1], [-5.08, 8.86, 51.03], [-0.06, 9.07, 50.59], [-2.62, 10.13, 50.6], [-2.25, 7.38, 50.61], [-1.65, 8.86, 50.03], [-5.08, 8.86, 48.63], [-3.35, -0.05, 48.58], [-1.66, 8.85, 48.33], [-5.08, 8.86, 46.94], [-1.55, -0.15, 46.41], [-4.18, 1.57, 46.41], [-4.36, -1.58, 46.41], [-1.65, 8.86, 45.83], [-3.36, -0.05, 44.25], [-3.46, 8.96, 43.67], [-0.83, 7.24, 43.67], [-0.65, 10.38, 43.67], [-5.08, 8.86, 43.11], [-3.36, -0.06, 41.72], [-1.64, 8.86, 41.57], [-10.22, 5.89, 41.42], [-3.36, -0.06, 40.02], [-4.98, -0.15, 39.46], [-2.47, -1.41, 39.47], [-2.64, 1.4, 39.47], [-5.08, 8.86, 38.89], [-1.65, 8.86, 37.3], [-1.75, -0.03, 36.73], [-4.2, 1.34, 36.73], [-4.16, -1.46, 36.73], [-3.37, -0.05, 36.2], [-1.67, 8.86, 34.79], [-5.1, 8.87, 34.57], [-3.37, -0.05, 34.51], [-1.69, 8.86, 33.1], [-3.28, 8.62, 32.53], [-0.73, 7.58, 32.52], [-1.08, 10.33, 32.51], [-3.39, 0.07, 32.1], [-5.08, 2.92, 51.03], [-0.06, 3.13, 50.59], [-2.62, 4.19, 50.6], [-2.25, 1.44, 50.61], [-1.65, 2.91, 50.03], [-5.08, 2.91, 48.63], [-3.35, 5.89, 48.58], [-1.66, 2.9, 48.33], [-5.08, 2.92, 46.94], [-1.55, 5.79, 46.41], [-4.18, 7.51, 46.41], [-4.36, 4.37, 46.41], [-1.65, 2.92, 45.83], [-3.36, 5.89, 44.25], [-3.46, 3.02, 43.67], [-0.83, 1.29, 43.67], [-0.65, 4.44, 43.67], [-5.08, 2.92, 43.11], [-3.36, 5.89, 41.72], [-1.64, 2.92, 41.57], [-10.22, -0.05, 41.42], [-3.36, 5.89, 40.02], [-4.98, 5.79, 39.46], [-2.47, 4.54, 39.47], [-2.64, 7.34, 39.47], [-5.08, 2.92, 38.89], [-1.65, 2.92, 37.3], [-1.74, 5.93, 36.72], [-4.19, 7.28, 36.71], [-4.13, 4.48, 36.74], [-3.36, 5.89, 36.19], [-1.65, 2.91, 34.79], [-5.06, 2.97, 34.57], [-3.36, 5.86, 34.5], [-1.62, 2.94, 33.11], [-3.2, 2.8, 32.51], [-0.68, 1.65, 32.52], [-0.97, 4.41, 32.56], [-3.33, 5.87, 32.08]], "largest_force_eV_per_A": 0.054}, "run_times": ["structure search with the learned potential PET-MAD and D3 (273 atoms): 931 s on 16 vCPUs (Intel Xeon).", "r²SCAN+rVV10 potentials and edges of a bulk crystal in our DFT code, 2 runs (13 atoms): 8 to 12 s each on 16 vCPUs (AMD EPYC, Intel Xeon).", "HSE06 band edges of a bulk crystal in our DFT code, 2 runs (13 atoms): 12 to 15 s each on 16 vCPUs (AMD EPYC).", "r²SCAN+rVV10 relaxation of a slab in our DFT code, 3 runs (117 to 273 atoms): 74 to 1,192 s each on 16 vCPUs (AMD EPYC).", "r²SCAN+rVV10 single point of a slab in our DFT code, 3 runs (117 to 273 atoms): 130 to 255 s each on 16 vCPUs (AMD EPYC, Intel Xeon)."]}